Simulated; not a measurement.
{"material": "Fd-3m Si(100) on P4/nmm WO₃(001)", "family": "junctions of semiconductors and insulators", "design": {"substrate": "WO3", "film": "Si", "fit": 1}, "method": "One abrupt interface between two stoichiometric slabs in vacuum, at 0 K, with the film strained to the substrate. Indices are on the axes of each space group's standard setting. Each crystal was relaxed beforehand in r²SCAN+rVV10 in VASP. The learned potential PET-MAD ranked its faces and endings, and with D3 chose the arrangement, and but for magnetic metals and some other magnets set the film's thinning and inner displacements and each slab's far face, which DFT holds as they are. r²SCAN+rVV10 in our DFT code (PAW, 480 eV, dipole correction) relaxed up to 6 Å on each side of the interface, and the same atoms of each slab alone, for up to three pairs of endings. The values are those of the pair with the highest work of separation less the cost of its two cuts, which is the potential's less what the bare slabs gain in DFT. Band edges are those of the unstrained bulk crystals in HSE06, plus any spin–orbit shift from r²SCAN in VASP, lined up by the atoms' potentials in each slab's middle, and followed to the interface along any field there.", "check_against_measurements": {"summary": "The valence offsets were compared with published measurements on 103 pairs, whatever face was measured, and the conduction offsets on 40, many of them derived from measured gaps. They were 0.91 and 0.93 eV off (root mean square). Half of the valence offsets were within 0.38 eV, but 19 missed by over 1 eV, and the worst by 3.9 eV. Sorted afterwards, those with a face that is said to be made neutral by a partly filled plane, or with a warning of a field, did no better than predicting no change, and those with a gap of over 6 eV were about 1.2 eV off. The work and the dipole are unchecked. About a fifth of the library was added after this comparison: most of its magnets, ordered alloys and semimetals, every crystal of over 24 atoms, and those with Pr, Nd or a noble gas.", "properties": {"valence offset": {"bar": "missed, with a mean error in a change of 0.92 eV, against a bar of 0.35 and 1.76 for predicting no change", "least_change_taken_as_resolved": "0.95 eV"}, "conduction offset": {"bar": "missed, with a mean error in a change of 0.70 eV, against a bar of 0.35 and 1.42 for predicting no change", "least_change_taken_as_resolved": "0.95 eV"}}}, "known_limit": "Our DFT code often warns that a k-mesh, which is shifted off Γ, lacks the crystal's symmetry. For 107 bulk crystals with that warning, the HSE06 gaps were within 0.1 eV of VASP's. Its effect on the slabs is untested.", "warnings": ["Nothing tests how far the two crystals would react in time, or whether this interface could be grown. Other faces, endings or oxygen contents can give very different values."], "caution": "Some of these results are doubtful; see the notes after them.", "substrate": {"formula": "WO3", "space_group": "P4/nmm", "lattice_lengths_A": [5.302, 5.302, 3.92], "face": "(001)", "cells_in_the_ending": 1, "outer_planes_before_relaxing": "O, WO₄ at 2.0 Å, W at 2.3 Å (the cut goes through a plane of O₂, and leaves it partly filled, with O)", "on_the_relaxed_bare_face": "each element's outermost atom lies at a depth of 0.0 Å for O and 1.7 Å for W", "hse06_gap_eV": 1.66, "r2scan_rvv10_gap_without_spin_orbit_coupling_eV": 0.94, "spin_orbit_coupling_included": true, "bare_ionisation_energy_eV": 8.55, "bare_electron_affinity_eV": 6.88}, "film": {"formula": "Si", "space_group": "Fd-3m", "lattice_lengths_A": [5.431, 5.431, 5.431], "face": "(100)", "cells_in_the_ending": 1, "outer_planes_before_relaxing": "Si, Si at 1.4 Å, Si at 2.7 Å", "note": "The lattice lengths are the unstrained crystal's, and the bare levels the strained film's.", "hse06_gap_eV": 1.12, "r2scan_rvv10_gap_without_spin_orbit_coupling_eV": 0.72, "spin_orbit_coupling_included": false, "bare_ionisation_energy_eV": 5.22, "bare_electron_affinity_eV": 4.1}, "fit": "2 cells of Si(100) on 1 of WO₃(001), with [010] along [100], in 28.1 Å² and 86 atoms; the film is strained by −2.4% and −2.4% in the plane and +2.1% along its normal", "values": {"valence_offset_eV": 2.28, "conduction_offset_eV": 1.73, "work_of_separation_J_per_m2": 1.57, "shortest_distance_across_A": 1.66, "interface_dipole_eV": -1.05, "alignment": "a broken gap (type III), with the lower conduction edge in WO₃ and the higher valence edge in Si"}, "standard_errors": {"valence_offset_eV": 0.2, "conduction_offset_eV": 0.2, "interface_dipole_eV": 0.2}, "definitions": {"valence_offset_eV": "The film's valence edge less the substrate's.", "conduction_offset_eV": "The film's conduction edge less the substrate's.", "work_of_separation_J_per_m2": "The energy to part the interface into two relaxed slabs, with the film still strained.", "shortest_distance_across_A": "The shortest distance between an atom of the substrate and one of the film.", "interface_dipole_eV": "How far joining raises the film's levels against the substrate's, from where a common vacuum level puts them.", "standard_errors": "Rough allowances for tied endings, a field in a slab, charge in r²SCAN's bands or a semimetal's gap on the k-mesh. They aren't statistical, and leave out the method's own error."}, "search": ["the learned potential PET-MAD, with D3's dispersion, relaxed 32 placings, and has a work of separation of 1.85 J/m² for this one", "WO₃ ends, before relaxing and in one cell of its face, in O, WO₄ at 2.0 Å, W at 2.3 Å (the cut goes through a plane of O₂, and leaves it partly filled, with O)", "Si ends, before relaxing and in one cell of its face, in Si, Si at 1.4 Å, Si at 2.7 Å", "the far face of Si, away from the interface, is capped with hydrogen, which the count of atoms includes"], "other_endings": [], "bonding": "shortest distance across 1.66 Å (Si–O, the film's atom first); contacts within 1.17 times their covalent radii and 0.7 Å of both atoms' shortest: Si–O 3.6 per nm² at 1.66 Å, Si–W 3.6 per nm² at 3.02 Å", "structure": {"cell_A": [[5.302, 0.0, 0.0], [0.0, 5.302, 0.0], [0.0, 0.0, 61.44]], "symbols": "O W O O O O W O O W O O O O W O O W O O O O W O O W O O O O W O O W O O O O W O O W O O O O W O Si Si Si Si Si Si Si Si Si Si Si Si Si Si Si Si Si H H Si Si Si Si Si Si Si Si Si Si Si Si Si Si Si Si Si H H", "substrate_atoms": 48, "positions_from_the_learned_potential_A": [[5.3, 2.65, 6.64], [0.01, 2.65, 8.33], [3.95, 1.3, 8.6], [1.35, 1.3, 8.6], [1.35, 4.01, 8.59], [3.94, 4.0, 8.59], [2.66, 0.0, 9.02], [5.3, 2.66, 10.65], [2.65, 5.3, 10.74], [0.0, 2.65, 12.4], [3.98, 1.33, 12.66], [1.33, 1.33, 12.66], [1.33, 3.98, 12.66], [3.98, 3.98, 12.66], [2.65, 0.0, 12.92], [0.0, 2.65, 14.57], [2.65, 0.0, 14.67], [0.0, 2.65, 16.32], [3.98, 1.33, 16.58], [1.33, 1.33, 16.58], [1.33, 3.98, 16.58], [3.98, 3.98, 16.58], [2.65, 0.0, 16.84], [0.0, 2.65, 18.49], [2.65, 0.0, 18.59], [0.0, 2.65, 20.24], [3.98, 1.33, 20.5], [1.33, 1.33, 20.5], [1.33, 3.98, 20.5], [3.98, 3.98, 20.5], [2.65, 0.0, 20.76], [0.0, 2.65, 22.41], [2.65, 0.0, 22.51], [0.0, 2.65, 24.16], [3.98, 1.33, 24.42], [1.33, 1.33, 24.42], [1.33, 3.98, 24.42], [3.98, 3.98, 24.42], [2.65, 0.0, 24.57], [5.28, 2.63, 26.34], [2.67, 0.03, 26.41], [5.28, 2.82, 28.07], [4.2, 1.17, 28.41], [1.52, 1.58, 28.33], [1.11, 4.21, 28.26], [3.77, 3.8, 28.31], [2.68, 0.18, 28.34], [2.55, 5.22, 30.17], [2.21, 5.28, 53.41], [3.77, 1.06, 52.09], [2.44, 2.39, 50.71], [1.1, 1.08, 49.32], [2.42, 5.05, 47.94], [3.74, 1.08, 46.56], [2.42, 2.4, 45.17], [1.09, 1.08, 43.78], [2.42, 5.05, 42.4], [3.74, 1.08, 41.01], [2.42, 2.4, 39.63], [1.09, 1.08, 38.24], [2.42, 5.05, 36.85], [3.74, 1.07, 35.51], [2.47, 2.35, 34.07], [1.02, 1.15, 32.66], [1.94, 4.57, 31.56], [2.58, 4.91, 54.8], [1.16, 1.01, 53.6], [4.86, 2.62, 53.41], [1.12, 3.71, 52.09], [5.09, 5.04, 50.71], [3.75, 3.73, 49.32], [5.07, 2.4, 47.94], [1.09, 3.73, 46.56], [5.07, 5.05, 45.17], [3.74, 3.73, 43.78], [5.07, 2.4, 42.4], [1.09, 3.73, 41.01], [5.07, 5.05, 39.63], [3.74, 3.73, 38.24], [5.07, 2.4, 36.85], [1.1, 3.74, 35.42], [5.01, 5.1, 34.07], [3.81, 3.66, 32.66], [0.21, 2.84, 31.16], [5.23, 2.26, 54.8], [3.81, 3.66, 53.6]], "relaxed_positions_A": [[5.3, 2.65, 6.64], [0.01, 2.65, 8.33], [3.95, 1.3, 8.6], [1.35, 1.3, 8.6], [1.35, 4.01, 8.59], [3.94, 4.0, 8.59], [2.66, 0.0, 9.02], [5.3, 2.66, 10.65], [2.65, 5.3, 10.74], [0.0, 2.65, 12.4], [3.98, 1.33, 12.66], [1.33, 1.33, 12.66], [1.33, 3.98, 12.66], [3.98, 3.98, 12.66], [2.65, 0.0, 12.92], [0.0, 2.65, 14.57], [2.65, 0.0, 14.67], [0.0, 2.65, 16.32], [3.98, 1.33, 16.58], [1.33, 1.33, 16.58], [1.33, 3.98, 16.58], [3.98, 3.98, 16.58], [2.65, 0.0, 16.84], [0.0, 2.65, 18.49], [2.65, 0.0, 18.59], [0.0, 2.65, 20.24], [3.98, 1.33, 20.5], [1.33, 1.33, 20.5], [1.33, 3.98, 20.5], [3.98, 3.98, 20.5], [2.65, 0.0, 20.76], [0.0, 2.65, 22.41], [2.65, 0.0, 22.51], [0.0, 2.65, 24.16], [3.98, 1.33, 24.42], [1.33, 1.33, 24.42], [1.33, 3.98, 24.42], [3.98, 3.98, 24.42], [2.65, 0.0, 24.6], [5.28, 2.6, 26.35], [2.68, 0.05, 26.42], [5.27, 2.89, 28.08], [4.23, 1.17, 28.42], [1.56, 1.64, 28.33], [1.08, 4.28, 28.23], [3.74, 3.8, 28.31], [2.69, 0.24, 28.37], [2.53, 5.24, 30.17], [2.19, 5.26, 53.36], [3.75, 1.05, 52.04], [2.42, 2.37, 50.66], [1.08, 1.07, 49.28], [2.4, 5.04, 47.9], [3.72, 1.06, 46.51], [2.4, 2.39, 45.13], [1.07, 1.06, 43.74], [2.4, 5.04, 42.35], [3.72, 1.06, 40.97], [2.4, 2.39, 39.58], [1.07, 1.06, 38.19], [2.4, 5.04, 36.81], [3.72, 1.06, 35.47], [2.45, 2.33, 34.02], [1.0, 1.13, 32.63], [1.9, 4.54, 31.54], [2.56, 4.9, 54.75], [1.14, 1.0, 53.55], [4.84, 2.61, 53.36], [1.1, 3.7, 52.04], [5.07, 5.02, 50.66], [3.73, 3.72, 49.28], [5.05, 2.39, 47.9], [1.07, 3.71, 46.51], [5.05, 5.04, 45.13], [3.72, 3.71, 43.74], [5.05, 2.39, 42.35], [1.07, 3.71, 40.97], [5.05, 5.04, 39.58], [3.72, 3.71, 38.19], [5.05, 2.39, 36.81], [1.08, 3.72, 35.37], [4.99, 5.09, 34.03], [3.8, 3.64, 32.62], [0.2, 2.83, 31.1], [5.21, 2.25, 54.75], [3.79, 3.65, 53.55]], "largest_force_eV_per_A": 0.049}, "notes_on_the_results": {"warnings": ["The slab of WO₃ carries a field, by which its levels are put 0.24 eV lower at the interface than in its middle. The values are less sure for that.", "WO₃'s bare levels, and so the dipole, are those of its partly filled plane, and may be far from a real surface's. So may the line-up, where the crystals hardly bond.", "Alone, the slab of Si has states deep in its gap, as a face that isn't fully reconstructed does. Its bare levels, the dipole and the work may therefore be far from a real surface's, and so may the line-up where the crystals hardly bond.", "In r²SCAN's narrower gaps the two crystals' bands overlap, so charge that passes between them may make the offsets too small."]}, "run_times": ["structure search with the learned potential PET-MAD and D3 (86 atoms): 146 s on 16 vCPUs (Intel Xeon).", "r²SCAN+rVV10 potentials and edges of a bulk crystal in our DFT code, 2 runs (2 to 8 atoms): 5 to 8 s each on 16 vCPUs (Intel Xeon).", "HSE06 band edges of a bulk crystal in our DFT code, 2 runs (2 to 8 atoms): 5 to 6 s each on 16 vCPUs (AMD EPYC, Intel Xeon).", "r²SCAN+rVV10 relaxation of a slab in our DFT code, 3 runs (38 to 86 atoms): 57 to 151 s each on 16 vCPUs (AMD EPYC, Intel Xeon).", "r²SCAN+rVV10 single point of a slab in our DFT code, 3 runs (38 to 86 atoms): 11 to 48 s each on 16 vCPUs (AMD EPYC)."]}